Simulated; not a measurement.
{"material": "I4₁/a CaZnF₄(112) on F-43m BeS(110)", "family": "junctions of semiconductors and insulators", "design": {"substrate": "BeS", "film": "CaZnF4", "fit": 1}, "method": "One abrupt interface between two stoichiometric slabs in vacuum, at 0 K, with the film strained to the substrate. Indices are on the axes of each space group's standard setting. Each crystal was relaxed beforehand in r²SCAN+rVV10 in VASP. The learned potential PET-MAD ranked its faces and endings, and with D3 chose the arrangement, and but for magnetic metals and some other magnets set the film's thinning and inner displacements and each slab's far face, which DFT holds as they are. r²SCAN+rVV10 in our DFT code (PAW, 480 eV, dipole correction) relaxed up to 6 Å on each side of the interface, and the same atoms of each slab alone, for up to three pairs of endings. The values are those of the pair with the highest work of separation less the cost of its two cuts, which is the potential's less what the bare slabs gain in DFT. Band edges are those of the unstrained bulk crystals in HSE06, plus any spin–orbit shift from r²SCAN in VASP, lined up by the atoms' potentials in each slab's middle, and followed to the interface along any field there.", "check_against_measurements": {"summary": "The valence offsets were compared with published measurements on 103 pairs, whatever face was measured, and the conduction offsets on 40, many of them derived from measured gaps. They were 0.91 and 0.93 eV off (root mean square). Half of the valence offsets were within 0.38 eV, but 19 missed by over 1 eV, and the worst by 3.9 eV. Sorted afterwards, those with a face that is said to be made neutral by a partly filled plane, or with a warning of a field, did no better than predicting no change, and those with a gap of over 6 eV were about 1.2 eV off. The work and the dipole are unchecked. About a fifth of the library was added after this comparison: most of its magnets, ordered alloys and semimetals, every crystal of over 24 atoms, and those with Pr, Nd or a noble gas.", "properties": {"valence offset": {"bar": "missed, with a mean error in a change of 0.92 eV, against a bar of 0.35 and 1.76 for predicting no change", "least_change_taken_as_resolved": "0.95 eV"}, "conduction offset": {"bar": "missed, with a mean error in a change of 0.70 eV, against a bar of 0.35 and 1.42 for predicting no change", "least_change_taken_as_resolved": "0.95 eV"}}}, "known_limit": "Our DFT code often warns that a k-mesh, which is shifted off Γ, lacks the crystal's symmetry. For 107 bulk crystals with that warning, the HSE06 gaps were within 0.1 eV of VASP's. Its effect on the slabs is untested.", "warnings": ["Nothing tests how far the two crystals would react in time, or whether this interface could be grown. Other faces, endings or oxygen contents can give very different values."], "caution": "Some of these results are doubtful; see the notes after them.", "substrate": {"formula": "BeS", "space_group": "F-43m", "lattice_lengths_A": [4.865, 4.865, 4.865], "face": "(110)", "cells_in_the_ending": 1, "outer_planes_before_relaxing": "BeS, BeS at 1.7 Å", "on_the_relaxed_bare_face": "each element's outermost atom lies at a depth of 0.0 Å for S and 0.5 Å for Be", "hse06_gap_eV": 4.08, "r2scan_rvv10_gap_without_spin_orbit_coupling_eV": 3.53, "spin_orbit_coupling_included": false, "bare_ionisation_energy_eV": 7.18, "bare_electron_affinity_eV": 3.1}, "film": {"formula": "CaZnF4", "space_group": "I4_1/a", "lattice_lengths_A": [5.239, 5.239, 10.921], "face": "(112)", "cells_in_the_ending": 1, "outer_planes_before_relaxing": "F, F₂ at 0.4 Å, F at 0.8 Å, Ca₂Zn₂ at 1.2 Å", "on_the_relaxed_bare_face": "each element's outermost atom lies at a depth of 0.0 Å for F, 0.8 Å for Zn and 0.8 Å for Ca", "note": "The lattice lengths are the unstrained crystal's, and the bare levels the strained film's.", "hse06_gap_eV": 7.82, "r2scan_rvv10_gap_without_spin_orbit_coupling_eV": 6.02, "spin_orbit_coupling_included": true, "bare_ionisation_energy_eV": 10.11, "bare_electron_affinity_eV": 2.29}, "fit": "2 cells of CaZnF₄(112) on 6 of BeS(110), with [11-1] along [1-10], in 100.4 Å² and 276 atoms; the film is strained by +4.3% and −1.5% in the plane and −1.2% along its normal", "values": {"valence_offset_eV": -3.6, "conduction_offset_eV": 0.15, "work_of_separation_J_per_m2": 1.18, "shortest_distance_across_A": 1.53, "interface_dipole_eV": -0.66, "alignment": "between types I and II, as the two conduction edges are nearly level"}, "standard_errors": {}, "definitions": {"valence_offset_eV": "The film's valence edge less the substrate's.", "conduction_offset_eV": "The film's conduction edge less the substrate's.", "work_of_separation_J_per_m2": "The energy to part the interface into two relaxed slabs, with the film still strained.", "shortest_distance_across_A": "The shortest distance between an atom of the substrate and one of the film.", "interface_dipole_eV": "How far joining raises the film's levels against the substrate's, from where a common vacuum level puts them."}, "search": ["the learned potential PET-MAD, with D3's dispersion, relaxed 32 placings, and has a work of separation of 1.27 J/m² for this one", "BeS ends, before relaxing and in one cell of its face, in BeS, BeS at 1.7 Å", "CaZnF₄ ends, before relaxing and in one cell of its face, in F, F₂ at 0.4 Å, F at 0.8 Å, Ca₂Zn₂ at 1.2 Å"], "other_endings": [], "bonding": "shortest distance across 1.53 Å (F–Be, the film's atom first); contacts within 1.17 times their covalent radii and 0.7 Å of both atoms' shortest: F–Be 5.0 per nm² at 1.53–1.58 Å, Zn–S 2.0 per nm² at 2.26–2.31 Å, Ca–S 4.0 per nm² at 2.84–3.04 Å", "structure": {"cell_A": [[6.88, 0.0, 0.0], [0.0, 14.594, 0.0], [0.0, 0.0, 50.4]], "symbols": "Be S Be S Be S Be S Be S Be S Be S Be S Be S Be S Be S Be S Be S Be S Be S Be S Be S Be S Be S Be S Be S Be S Be S Be S Be S Be S Be S Be S Be S Be S Be S Be S Be S Be S Be S Be S Be S Be S Be S Be S Be S Be S Be S Be S Be S Be S Be S Be S Be S Be S Be S Be S Be S Be S Be S Be S Be S Be S Be S Be S Be S Be S Be S Be S Be S Be S F F F F Ca Ca Zn Zn F F F F F F F F Ca Ca Zn Zn F F F F F F F F Ca Ca Zn Zn F F F F F F F F Ca Ca Zn Zn F F F F F F F F Ca Ca Zn Zn F F F F F F F F Ca Ca Zn Zn F F F F F F F F Ca Ca Zn Zn F F F F F F F F Ca Ca Zn Zn F F F F F F F F Ca Ca Zn Zn F F F F F F F F Ca Ca Zn Zn F F F F F F F F Ca Ca Zn Zn F F F F F F F F Ca Ca Zn Zn F F F F", "substrate_atoms": 132, "positions_from_the_learned_potential_A": [[6.88, 14.26, 7.82], [1.72, 3.59, 7.33], [1.72, 2.43, 9.08], [0.0, 1.22, 9.14], [0.0, 14.59, 10.87], [1.72, 3.64, 10.84], [1.72, 2.43, 12.56], [0.0, 1.22, 12.56], [0.0, 0.0, 14.28], [1.72, 3.65, 14.28], [1.72, 2.43, 16.0], [0.0, 1.22, 16.0], [0.0, 0.0, 17.72], [1.72, 3.65, 17.72], [1.72, 2.43, 19.44], [0.0, 1.22, 19.44], [6.87, 0.01, 21.18], [1.72, 3.63, 21.16], [1.73, 2.45, 22.93], [6.87, 1.23, 22.88], [6.75, 14.58, 24.58], [1.78, 3.66, 24.62], [6.88, 4.53, 7.82], [1.72, 8.45, 7.33], [1.72, 7.3, 9.08], [0.0, 6.08, 9.14], [0.0, 4.86, 10.87], [1.72, 8.51, 10.84], [1.72, 7.3, 12.56], [0.0, 6.08, 12.56], [0.0, 4.86, 14.28], [1.72, 8.51, 14.28], [1.72, 7.3, 16.0], [0.0, 6.08, 16.0], [0.0, 4.86, 17.72], [1.72, 8.51, 17.72], [1.72, 7.3, 19.44], [0.0, 6.08, 19.44], [0.0, 4.84, 21.14], [1.72, 8.51, 21.15], [1.72, 7.26, 22.87], [0.01, 6.06, 22.82], [0.02, 4.79, 24.53], [1.73, 8.45, 24.62], [6.88, 9.39, 7.82], [1.72, 13.32, 7.33], [1.72, 12.16, 9.08], [0.0, 10.95, 9.14], [0.0, 9.73, 10.87], [1.72, 13.37, 10.84], [1.72, 12.16, 12.56], [0.0, 10.95, 12.56], [0.0, 9.73, 14.28], [1.72, 13.38, 14.28], [1.72, 12.16, 16.0], [0.0, 10.95, 16.0], [0.0, 9.73, 17.72], [1.72, 13.38, 17.72], [1.72, 12.16, 19.44], [0.0, 10.95, 19.44], [0.0, 9.72, 21.14], [1.72, 13.38, 21.17], [1.67, 12.16, 22.91], [6.87, 10.95, 22.83], [0.04, 9.72, 24.52], [1.66, 13.44, 24.61], [3.44, 14.26, 7.82], [5.16, 3.59, 7.33], [5.16, 2.43, 9.08], [3.44, 1.22, 9.14], [3.44, 14.59, 10.87], [5.16, 3.64, 10.84], [5.16, 2.43, 12.56], [3.44, 1.22, 12.56], [3.44, 0.0, 14.28], [5.16, 3.65, 14.28], [5.16, 2.43, 16.0], [3.44, 1.22, 16.0], [3.44, 0.0, 17.72], [5.16, 3.65, 17.72], [5.16, 2.43, 19.44], [3.44, 1.22, 19.44], [3.44, 0.01, 21.16], [5.16, 3.64, 21.15], [5.15, 2.44, 22.91], [3.44, 1.21, 22.85], [3.48, 14.54, 24.54], [5.19, 3.58, 24.64], [3.44, 4.53, 7.82], [5.16, 8.45, 7.33], [5.16, 7.3, 9.08], [3.44, 6.08, 9.14], [3.44, 4.86, 10.87], [5.16, 8.51, 10.84], [5.16, 7.3, 12.56], [3.44, 6.08, 12.56], [3.44, 4.86, 14.28], [5.16, 8.51, 14.28], [5.16, 7.3, 16.0], [3.44, 6.08, 16.0], [3.44, 4.86, 17.72], [5.16, 8.51, 17.72], [5.16, 7.3, 19.44], [3.44, 6.08, 19.44], [3.44, 4.84, 21.14], [5.16, 8.52, 21.15], [5.18, 7.23, 22.82], [3.45, 6.08, 22.82], [3.53, 4.89, 24.56], [5.17, 8.48, 24.54], [3.44, 9.39, 7.82], [5.16, 13.32, 7.33], [5.16, 12.16, 9.08], [3.44, 10.95, 9.14], [3.44, 9.73, 10.87], [5.16, 13.37, 10.84], [5.16, 12.16, 12.56], [3.44, 10.95, 12.56], [3.44, 9.73, 14.28], [5.16, 13.38, 14.28], [5.16, 12.16, 16.0], [3.44, 10.95, 16.0], [3.44, 9.73, 17.72], [5.16, 13.38, 17.72], [5.16, 12.16, 19.44], [3.44, 10.95, 19.44], [3.43, 9.73, 21.13], [5.16, 13.38, 21.16], [5.17, 12.18, 22.9], [3.42, 10.97, 22.86], [3.41, 9.39, 24.11], [5.12, 13.24, 24.66], [1.94, 5.8, 43.07], [4.88, 11.16, 43.05], [2.51, 9.05, 43.04], [5.32, 7.93, 42.63], [4.23, 5.85, 42.22], [0.87, 7.74, 42.2], [4.2, 9.55, 42.3], [1.03, 4.35, 41.98], [6.56, 5.71, 41.81], [2.84, 4.15, 41.31], [0.31, 9.92, 41.55], [2.87, 7.33, 41.03], [4.51, 9.69, 40.34], [0.28, 7.56, 39.99], [4.69, 5.66, 39.94], [0.72, 4.4, 39.57], [6.58, 9.61, 39.24], [3.18, 4.06, 39.12], [6.45, 5.94, 39.21], [3.24, 7.77, 39.2], [2.09, 9.32, 38.89], [4.97, 8.01, 38.37], [2.51, 6.16, 38.38], [5.25, 11.14, 38.05], [6.71, 6.19, 37.29], [2.56, 11.16, 36.94], [0.08, 9.3, 36.94], [2.94, 7.99, 36.46], [1.9, 5.94, 36.18], [5.34, 7.74, 36.14], [1.83, 9.54, 36.17], [5.4, 4.13, 36.14], [4.29, 5.69, 35.86], [0.28, 4.38, 35.37], [4.68, 9.81, 35.38], [0.53, 7.49, 35.02], [2.0, 9.83, 34.27], [4.73, 7.51, 33.91], [2.25, 5.65, 33.91], [5.11, 4.35, 33.43], [4.06, 9.59, 33.15], [0.63, 4.09, 33.11], [4.0, 5.9, 33.15], [0.69, 7.78, 33.11], [6.46, 9.33, 32.83], [2.45, 8.03, 32.34], [6.85, 6.16, 32.35], [2.7, 11.14, 32.0], [4.16, 6.19, 31.24], [0.01, 11.25, 30.92], [4.53, 9.13, 30.82], [0.36, 7.98, 30.28], [6.2, 5.91, 30.19], [2.82, 7.72, 30.12], [6.27, 9.62, 30.19], [2.73, 4.16, 30.09], [1.72, 5.78, 29.98], [4.61, 4.18, 29.58], [2.21, 9.85, 29.46], [4.73, 6.71, 28.38], [6.52, 10.16, 28.35], [2.38, 7.5, 27.87], [6.76, 4.99, 28.19], [2.41, 4.58, 27.65], [1.58, 9.56, 27.32], [4.73, 4.51, 27.35], [1.2, 6.11, 27.27], [4.95, 7.75, 26.74], [4.0, 9.43, 27.17], [6.86, 7.8, 27.24], [3.71, 5.86, 25.76], [0.01, 10.56, 25.8], [1.94, 13.1, 43.07], [4.88, 3.86, 43.05], [2.51, 1.75, 43.04], [5.32, 0.64, 42.63], [4.23, 13.14, 42.22], [0.87, 0.44, 42.2], [4.2, 2.25, 42.3], [1.03, 11.65, 41.98], [6.56, 13.01, 41.81], [2.84, 11.45, 41.31], [0.31, 2.62, 41.55], [2.87, 0.03, 41.03], [4.51, 2.39, 40.34], [0.28, 0.26, 39.99], [4.69, 12.96, 39.94], [0.72, 11.7, 39.57], [6.58, 2.31, 39.24], [3.18, 11.35, 39.12], [6.45, 13.24, 39.21], [3.24, 0.48, 39.2], [2.09, 2.03, 38.89], [4.97, 0.72, 38.37], [2.51, 13.45, 38.38], [5.25, 3.84, 38.05], [6.71, 13.48, 37.29], [2.56, 3.86, 36.94], [0.08, 2.01, 36.94], [2.94, 0.7, 36.46], [1.9, 13.23, 36.18], [5.34, 0.44, 36.14], [1.83, 2.25, 36.17], [5.4, 11.43, 36.14], [4.29, 12.98, 35.86], [0.28, 11.67, 35.37], [4.68, 2.52, 35.38], [0.53, 0.2, 35.02], [2.0, 2.54, 34.27], [4.73, 0.21, 33.91], [2.25, 12.95, 33.91], [5.11, 11.64, 33.43], [4.06, 2.29, 33.15], [0.63, 11.39, 33.11], [4.0, 13.19, 33.15], [0.69, 0.48, 33.11], [6.46, 2.04, 32.83], [2.45, 0.73, 32.34], [6.85, 13.46, 32.35], [2.7, 3.84, 32.0], [4.16, 13.48, 31.24], [0.05, 3.87, 30.89], [4.48, 1.8, 30.85], [0.32, 0.69, 30.35], [6.23, 13.28, 30.08], [2.77, 0.45, 30.06], [6.17, 2.32, 30.1], [2.91, 11.54, 30.14], [1.75, 13.01, 29.79], [4.63, 11.69, 29.32], [1.96, 2.52, 29.44], [4.72, 14.53, 28.65], [6.38, 2.28, 28.1], [1.92, 0.22, 27.83], [6.69, 12.88, 27.73], [2.67, 11.68, 27.26], [1.65, 2.36, 27.16], [5.06, 11.43, 27.12], [1.52, 13.19, 26.87], [5.09, 1.03, 27.11], [3.86, 2.46, 27.58], [6.7, 0.83, 25.91], [3.56, 0.79, 25.79], [6.84, 5.73, 25.74]], "relaxed_positions_A": [[6.88, 14.26, 7.82], [1.72, 3.59, 7.33], [1.72, 2.43, 9.08], [0.0, 1.22, 9.14], [0.0, 14.59, 10.87], [1.72, 3.64, 10.84], [1.72, 2.43, 12.56], [0.0, 1.22, 12.56], [0.0, 0.0, 14.28], [1.72, 3.65, 14.28], [1.72, 2.43, 16.0], [0.0, 1.22, 16.0], [0.0, 0.0, 17.72], [1.72, 3.65, 17.72], [1.72, 2.43, 19.44], [0.0, 1.22, 19.44], [6.87, 0.02, 21.18], [1.72, 3.63, 21.17], [1.73, 2.45, 22.94], [6.87, 1.22, 22.9], [6.77, 14.59, 24.6], [1.77, 3.67, 24.65], [6.88, 4.53, 7.82], [1.72, 8.45, 7.33], [1.72, 7.3, 9.08], [0.0, 6.08, 9.14], [0.0, 4.86, 10.87], [1.72, 8.51, 10.84], [1.72, 7.3, 12.56], [0.0, 6.08, 12.56], [0.0, 4.86, 14.28], [1.72, 8.51, 14.28], [1.72, 7.3, 16.0], [0.0, 6.08, 16.0], [0.0, 4.86, 17.72], [1.72, 8.51, 17.72], [1.72, 7.3, 19.44], [0.0, 6.08, 19.44], [0.0, 4.84, 21.14], [1.72, 8.51, 21.16], [1.72, 7.26, 22.87], [0.01, 6.06, 22.84], [0.01, 4.79, 24.54], [1.72, 8.46, 24.64], [6.88, 9.39, 7.82], [1.72, 13.32, 7.33], [1.72, 12.16, 9.08], [0.0, 10.95, 9.14], [0.0, 9.73, 10.87], [1.72, 13.37, 10.84], [1.72, 12.16, 12.56], [0.0, 10.95, 12.56], [0.0, 9.73, 14.28], [1.72, 13.38, 14.28], [1.72, 12.16, 16.0], [0.0, 10.95, 16.0], [0.0, 9.73, 17.72], [1.72, 13.38, 17.72], [1.72, 12.16, 19.44], [0.0, 10.95, 19.44], [0.0, 9.73, 21.14], [1.71, 13.38, 21.18], [1.68, 12.16, 22.9], [6.87, 10.95, 22.85], [0.03, 9.74, 24.54], [1.67, 13.43, 24.63], [3.44, 14.26, 7.82], [5.16, 3.59, 7.33], [5.16, 2.43, 9.08], [3.44, 1.22, 9.14], [3.44, 14.59, 10.87], [5.16, 3.64, 10.84], [5.16, 2.43, 12.56], [3.44, 1.22, 12.56], [3.44, 0.0, 14.28], [5.16, 3.65, 14.28], [5.16, 2.43, 16.0], [3.44, 1.22, 16.0], [3.44, 0.0, 17.72], [5.16, 3.65, 17.72], [5.16, 2.43, 19.44], [3.44, 1.22, 19.44], [3.44, 0.01, 21.16], [5.16, 3.64, 21.16], [5.15, 2.44, 22.92], [3.44, 1.21, 22.87], [3.48, 14.56, 24.55], [5.18, 3.58, 24.66], [3.44, 4.53, 7.82], [5.16, 8.45, 7.33], [5.16, 7.3, 9.08], [3.44, 6.08, 9.14], [3.44, 4.86, 10.87], [5.16, 8.51, 10.84], [5.16, 7.3, 12.56], [3.44, 6.08, 12.56], [3.44, 4.86, 14.28], [5.16, 8.51, 14.28], [5.16, 7.3, 16.0], [3.44, 6.08, 16.0], [3.44, 4.86, 17.72], [5.16, 8.51, 17.72], [5.16, 7.3, 19.44], [3.44, 6.08, 19.44], [3.44, 4.84, 21.15], [5.16, 8.52, 21.16], [5.18, 7.23, 22.83], [3.45, 6.08, 22.84], [3.53, 4.9, 24.58], [5.17, 8.49, 24.56], [3.44, 9.39, 7.82], [5.16, 13.32, 7.33], [5.16, 12.16, 9.08], [3.44, 10.95, 9.14], [3.44, 9.73, 10.87], [5.16, 13.37, 10.84], [5.16, 12.16, 12.56], [3.44, 10.95, 12.56], [3.44, 9.73, 14.28], [5.16, 13.38, 14.28], [5.16, 12.16, 16.0], [3.44, 10.95, 16.0], [3.44, 9.73, 17.72], [5.16, 13.38, 17.72], [5.16, 12.16, 19.44], [3.44, 10.95, 19.44], [3.43, 9.72, 21.13], [5.16, 13.38, 21.17], [5.17, 12.19, 22.91], [3.42, 10.97, 22.87], [3.41, 9.39, 24.12], [5.12, 13.26, 24.69], [1.97, 5.82, 43.05], [4.9, 11.18, 43.03], [2.53, 9.07, 43.02], [5.34, 7.95, 42.61], [4.26, 5.87, 42.2], [0.9, 7.76, 42.18], [4.23, 9.57, 42.28], [1.05, 4.37, 41.96], [6.59, 5.73, 41.79], [2.86, 4.18, 41.29], [0.34, 9.94, 41.53], [2.9, 7.35, 41.01], [4.54, 9.71, 40.32], [0.3, 7.58, 39.97], [4.72, 5.68, 39.92], [0.75, 4.42, 39.54], [6.61, 9.63, 39.22], [3.21, 4.08, 39.1], [6.48, 5.96, 39.19], [3.26, 7.79, 39.17], [2.12, 9.34, 38.87], [5.0, 8.03, 38.35], [2.54, 6.18, 38.36], [5.27, 11.16, 38.03], [6.73, 6.21, 37.27], [2.58, 11.18, 36.92], [0.1, 9.32, 36.92], [2.97, 8.01, 36.44], [1.92, 5.96, 36.16], [5.37, 7.76, 36.12], [1.86, 9.56, 36.15], [5.43, 4.15, 36.12], [4.32, 5.71, 35.83], [0.3, 4.4, 35.35], [4.71, 9.83, 35.36], [0.56, 7.51, 35.0], [2.02, 9.85, 34.24], [4.75, 7.53, 33.89], [2.27, 5.68, 33.89], [5.14, 4.37, 33.41], [4.09, 9.61, 33.13], [0.66, 4.11, 33.09], [4.03, 5.92, 33.12], [0.72, 7.8, 33.09], [6.49, 9.35, 32.81], [2.47, 8.05, 32.32], [6.88, 6.18, 32.33], [2.73, 11.16, 31.97], [4.19, 6.21, 31.22], [-0.0, 11.26, 30.93], [4.54, 9.14, 30.83], [0.37, 8.0, 30.32], [6.23, 5.92, 30.17], [2.86, 7.72, 30.08], [6.28, 9.63, 30.17], [2.73, 4.17, 30.04], [1.73, 5.8, 30.04], [4.63, 4.19, 29.59], [2.19, 9.84, 29.48], [4.72, 6.72, 28.42], [6.53, 10.18, 28.36], [2.37, 7.49, 27.87], [6.78, 4.99, 28.21], [2.44, 4.58, 27.73], [1.58, 9.55, 27.32], [4.76, 4.51, 27.36], [1.21, 6.1, 27.24], [4.94, 7.76, 26.75], [4.0, 9.44, 27.21], [6.85, 7.8, 27.29], [3.7, 5.86, 25.81], [0.01, 10.57, 25.83], [1.97, 13.12, 43.05], [4.9, 3.88, 43.03], [2.53, 1.77, 43.02], [5.34, 0.66, 42.61], [4.26, 13.16, 42.2], [0.9, 0.47, 42.18], [4.23, 2.27, 42.28], [1.05, 11.67, 41.96], [6.59, 13.03, 41.79], [2.86, 11.47, 41.29], [0.34, 2.64, 41.53], [2.9, 0.05, 41.01], [4.54, 2.41, 40.32], [0.3, 0.28, 39.97], [4.72, 12.98, 39.92], [0.75, 11.72, 39.54], [6.61, 2.33, 39.22], [3.21, 11.37, 39.1], [6.48, 13.26, 39.19], [3.26, 0.5, 39.17], [2.12, 2.05, 38.87], [5.0, 0.74, 38.35], [2.54, 13.47, 38.36], [5.27, 3.86, 38.03], [6.73, 13.5, 37.27], [2.58, 3.88, 36.92], [0.1, 2.03, 36.92], [2.97, 0.72, 36.44], [1.92, 13.26, 36.16], [5.37, 0.46, 36.12], [1.86, 2.27, 36.15], [5.43, 11.45, 36.12], [4.32, 13.0, 35.83], [0.3, 11.69, 35.35], [4.71, 2.54, 35.36], [0.56, 0.22, 35.0], [2.02, 2.56, 34.24], [4.75, 0.23, 33.89], [2.27, 12.97, 33.89], [5.14, 11.66, 33.41], [4.09, 2.31, 33.13], [0.66, 11.41, 33.09], [4.03, 13.21, 33.12], [0.72, 0.5, 33.09], [6.49, 2.06, 32.81], [2.47, 0.75, 32.32], [6.88, 13.48, 32.33], [2.73, 3.86, 31.97], [4.19, 13.5, 31.22], [0.05, 3.88, 30.9], [4.5, 1.81, 30.86], [0.32, 0.71, 30.37], [6.25, 13.29, 30.05], [2.8, 0.46, 30.04], [6.18, 2.33, 30.08], [2.9, 11.53, 30.09], [1.75, 13.02, 29.85], [4.64, 11.7, 29.32], [1.96, 2.51, 29.45], [4.74, 14.56, 28.65], [6.4, 2.31, 28.09], [1.92, 0.21, 27.87], [6.7, 12.88, 27.75], [2.66, 11.69, 27.35], [1.67, 2.35, 27.16], [5.06, 11.44, 27.12], [1.52, 13.2, 26.87], [5.09, 1.06, 27.08], [3.87, 2.47, 27.63], [6.73, 0.83, 25.94], [3.54, 0.81, 25.83], [6.81, 5.72, 25.78]], "largest_force_eV_per_A": 0.067}, "notes_on_the_results": {"warnings": ["The joined cell has rearranged, moving an atom of F in CaZnF₄ by 2.1 Å, and another search could end elsewhere.", "The crystals have begun to react or mix, and the values include that. These atoms have lost at least half of their shortest bonds to their own crystal, and are bonded to the other: 1 F of CaZnF₄ (from Ca to Be)."]}, "run_times": ["structure search with the learned potential PET-MAD and D3 (276 atoms): 797 s on 16 vCPUs (AMD EPYC).", "r²SCAN+rVV10 potentials and edges of a bulk crystal in our DFT code, 2 runs (2 to 12 atoms): 4 to 9 s each on 16 vCPUs (AMD EPYC).", "HSE06 band edges of a bulk crystal in our DFT code, 2 runs (2 to 12 atoms): 6 to 11 s each on 16 vCPUs (AMD EPYC).", "r²SCAN+rVV10 relaxation of a slab in our DFT code, 3 runs (132 to 276 atoms): 85 to 598 s each on 16 vCPUs (AMD EPYC).", "r²SCAN+rVV10 single point of a slab in our DFT code, 3 runs (132 to 276 atoms): 37 to 297 s each on 16 vCPUs (AMD EPYC, Intel Xeon)."]}